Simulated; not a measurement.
{"formula": "HfIr4Sn6", "space_group": "I-42m", "property": "orbital make-up of the electronic states", "method": {"name": "r²SCAN, with Löwdin's projections of the states", "program": "our DFT code", "known_error": "In our tests on 61 crystals, our DFT code and VASP agreed within 0.05 eV on a centre and 1 point on a share nine times in ten, but another choice of orbitals often changes a share by 10 to 60% of itself, and typically moves a centre by 0.1 eV, or by 0.3 for an early metal's d and 0.7 for a metal's p."}, "notes": ["Our DFT code projects the states on free atoms' orbitals, made orthogonal by Löwdin's method, and our own script averages over energy, so counts and shares are approximate.", "A shell's centre is the mean energy of the middle 80% of its filled states, over all its element's atoms, and its marks are the means around their 10% and 90% points. Its count includes its share of the bonds, so a formally empty shell has one too.", "Energies are from the Fermi level, and states are counted down to −12 eV, or −17 for Hf 5d, Sn 5s and Sn 5p. A shell may have gaps between its marks, so its centre is a mean and needn't be a level. Weight in a distant band can pull a mark far out, and the centre too.", "Densities of states are of both spins, and are converged to about 5%, except beside narrow peaks and in dips. Those at the Fermi level are averaged over about 0.1 eV, so beside a steep edge they take in its tail.", "The rest of the states lies in shells that aren't named, such as most elements' outer s, or in no orbital, as between the atoms. Most metals' empty p shells aren't projected on, so their neighbours' counts and shares take in part of that weight.", "These states are calculated without spin–orbit coupling, which would split Hf 5d, Ir 5d and Sn 5p."], "structure": {"cell": {"a": 6.924, "c": 9.655}, "sites": [["Hf", "2a", 0, 0, 0], ["Ir", "8i", 0.197, 0.197, 0.4294], ["Sn", "4c", 0, 0.5, 0], ["Sn", "8i", 0.1508, 0.1508, 0.7102]], "relaxed_in": "r²SCAN", "starting_structure": "a guess, made by putting other elements into a known structure and scaling its cell"}, "values": {"filled_shells": {"Hf 5d": {"electrons_per_atom": 2.7, "centre_eV": -2.89, "lower_mark_eV": -6.8, "upper_mark_eV": -0.4}, "Ir 5d": {"electrons_per_atom": 8.2, "centre_eV": -3.46, "lower_mark_eV": -5.8, "upper_mark_eV": -1.8}, "Sn 5s": {"electrons_per_atom": 1.4, "centre_eV": -8.39, "lower_mark_eV": -10.7, "upper_mark_eV": -3.9}, "Sn 5p": {"electrons_per_atom": 2.6, "centre_eV": -4.14, "lower_mark_eV": -8.1, "upper_mark_eV": -1.3}}, "states_at_the_fermi_level_per_eV_per_atom": 0.33, "mean_states_per_eV_per_atom_in_ranges_from_the_fermi_level": {"−1.5 to 0 eV": 0.3, "−0.3 to 0 eV": 0.33, "0 to 0.3 eV": 0.39, "0 to 1.5 eV": 0.58}, "shares_at_the_fermi_level_percent": {"Sn 5p": 37, "Ir 5d": 32, "Hf 5d": 19, "Sn 5s": 6, "the rest": 7}, "states_at_the_fermi_level_per_eV_per_atom_of_its_element": {"Hf 5d": 0.68, "Ir 5d": 0.29, "Sn 5s": 0.035, "Sn 5p": 0.22}}, "ground_state": {"method": "r²SCAN", "program": "our DFT code", "energy_above_hull_meV_per_atom": 191, "magnetic_order": "none"}, "notes_on_the_results": {"notes": ["Within 1.5 eV of the Fermi level the density of states, per eV and atom and averaged over about 0.1 eV, is highest (0.92) at +1.45 eV. Within 1.5 eV of the Fermi level it is lowest (0.17) at −1.20 eV."]}, "run_times": {"this_property": ["Our DFT code, r²SCAN single point with density of states (11 atoms, 7×7×7 k-mesh, 14×14×14 k-mesh for the density of states): 72 s on 16 vCPUs (AMD EPYC)."]}}